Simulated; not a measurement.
{"formula": "BaZnSiS4", "space_group": "Fdd2", "property": "effective masses", "method": {"name": "r²SCAN+rVV10 without spin–orbit coupling or phonons, as the bare bands' conductivity masses, averaged over each edge's carriers at 300 K", "program": "The DFT code and BoltzTraP2 26.3.1", "known_error": "In our tests against HSE06 with spin–orbit coupling, r²SCAN's mean masses were 8% off for the electrons of 12 semiconductors and 13% off for the holes of nine, which were mostly too light."}, "notes": ["A carrier's mass is the harmonic mean over directions.", "The distance to the next band is the least at one k-point, among the states within 0.1 eV of the edge.", "Coordinates of k are in the reciprocal axes of the conventional cell.", "The remaining notes are on the crystal's structure and ground state.", "The gap in r²SCAN+rVV10 is typically 20 to 30% too narrow, by our tests."], "values": {"electron_mass_mₑ": 0.81, "electron_masses_by_direction_mₑ": {"along b": 0.53, "along c": 0.84, "along a": 1.6}, "electron_density_of_states_mass_mₑ": 0.91, "effective_density_of_conduction_states_at_300_K_per_cm3": 2.2e+19, "conduction_bottom_at": "Γ", "distance_to_the_next_conduction_band_eV": 0.34, "hole_mass_mₑ": 1.5, "hole_masses_by_direction_mₑ": {"along c": 0.77, "along a": 1.5, "along b": 44}, "hole_density_of_states_mass_mₑ": 3.7, "effective_density_of_valence_states_at_300_K_per_cm3": 1.8e+20, "valence_top_at": "zone-boundary point k = (0.5, 0.5, 0.5)", "distance_to_the_next_valence_band_eV": 0.0}, "structure": {"cell": {"a": 20.866, "b": 21.753, "c": 12.105}, "sites": [["Ba", "8a", 0, 0, 0], ["Ba", "8a", 0, 0, 0.4939], ["Ba", "16b", 0.0021, 0.2493, 0.997], ["Zn", "16b", 0.0757, 0.3746, 0.2889], ["Zn", "16b", 0.111, 0.3757, 0.7547], ["Si", "16b", 0.0686, 0.125, 0.2087], ["Si", "16b", 0.1101, 0.1252, 0.7495], ["S", "16b", 0.0254, 0.375, 0.6371], ["S", "16b", 0.0308, 0.1244, 0.8588], ["S", "16b", 0.0517, 0.126, 0.3809], ["S", "16b", 0.0569, 0.3752, 0.1037], ["S", "16b", 0.1172, 0.2023, 0.6407], ["S", "16b", 0.1176, 0.0488, 0.6393], ["S", "16b", 0.1188, 0.0478, 0.1425], ["S", "16b", 0.1192, 0.2015, 0.141]], "relaxed_in": "r²SCAN+rVV10", "starting_structure": "a guess, made by putting other elements into another crystal's structure, and relaxing or resizing it with learned potentials"}, "ground_state": {"method": "r²SCAN+rVV10", "program": "dft", "energy_above_hull_meV_per_atom": 3, "magnetic_order": "none"}, "run_times": {"this_property": ["r²SCAN+rVV10 single point with band energies, 6 runs (56 atoms, 2×2×2 k-mesh): from 29 s (bands at 12 k-points) to 6.1 min (bands at 320 k-points) on 16 vCPUs (AMD EPYC), summing to 23 min.", "BoltzTraP2, band interpolation and Boltzmann transport (56 atoms, 18 bands, 404 irreducible k-points): 7 s on 4 vCPUs (AMD EPYC).", "Together these used 6.1 vCPU-hours."]}}